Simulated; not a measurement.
{"material": "amorphous Ge₃₀Si₁₅Se₄₉.₅S₅.₅", "family": "chalcogenide glasses", "design": {"Ge": 30, "As": 0, "Sb": 0, "Si": 15, "Ga": 0, "chalcogens": {"Se": 90, "S": 10}}, "nominal_atomic_percent": {"Ge": 30, "Si": 15, "Se": 49.5, "S": 5.5}, "method": "One small cell of this glass, which a learned potential quenched from the melt. r²SCAN-D3 in the DFT code relaxed the atoms without spin, in a cell whose volume the potential had set, and HSE06 was run on the result. A gap lies between a cell's highest filled and lowest empty levels at Γ. The gap without tail states leaves about four orbitals per hundred atoms out of each band. The formation energy is from the elements' crystals, with no correction. The quench is many orders of magnitude faster than any real melt's, and the glass has no hydrogen or pores, so a deposited film may be denser or lighter. This composition may crystallise or unmix when it is really melted. In tests r²SCAN-D3 lowered the potential's resting cells by 20 to 75 meV/atom, so the potential's structures are approximate.", "check_against_measurements": "None of these values has been checked against measurements.", "atoms_in_the_cell": {"Ge": 24, "S": 4, "Se": 39, "Si": 12}, "shows_crystalline_order": false, "formation_energy_ev_per_atom": -0.225, "r2scan_gap_ev": 0.902, "r2scan_gap_without_tail_states_ev": 1.836, "hse06_gap_ev": 1.253, "hse06_gap_without_tail_states_ev": 2.275, "relaxation": {"converged": true, "steps": 11, "energy_change_ev": -1.707, "largest_force_left_ev_per_angstrom": 0.036}, "structure_from_the_learned_potential": {"cubic_cell_side_angstrom": 13.105, "positions_angstrom": {"Ge": [[4.264, 2.172, 2.526], [0.897, 2.424, 1.186], [5.736, 10.64, 3.914], [12.956, 4.581, 0.442], [8.178, 10.853, 6.019], [0.087, 8.288, 12.661], [3.478, 13.016, 11.748], [5.263, 3.05, 10.042], [9.407, 8.578, 3.072], [3.147, 1.78, 0.299], [7.724, 4.125, 7.337], [1.525, 1.436, 4.617], [9.926, 5.507, 11.632], [2.142, 2.831, 6.897], [4.457, 6.506, 11.587], [12.906, 0.704, 2.672], [6.986, 7.826, 1.519], [9.376, 12.516, 4.346], [8.099, 8.009, 8.704], [12.722, 7.677, 3.519], [5.608, 4.643, 1.301], [12.185, 11.506, 1.723], [5.741, 0.64, 5.347], [10.705, 3.266, 4.797]], "S": [[6.596, 6.04, 3.274], [10.154, 5.153, 3.233], [7.577, 9.162, 4.572], [2.791, 10.896, 8.717]], "Se": [[8.942, 10.145, 11.529], [0.282, 12.696, 7.222], [0.468, 9.438, 1.882], [7.583, 3.188, 1.384], [12.825, 9.113, 8.23], [4.006, 3.722, 12.143], [9.339, 9.958, 7.838], [7.639, 3.177, 10.843], [10.439, 7.108, 9.605], [3.713, 1.14, 7.782], [1.895, 6.761, 3.815], [8.956, 0.527, 13.014], [2.144, 3.415, 3.122], [6.722, 6.203, 12.685], [8.51, 6.5, 6.598], [1.441, 0.68, 10.592], [4.056, 4.227, 6.211], [6.603, 12.779, 9.996], [5.782, 11.396, 6.376], [10.741, 7.424, 0.216], [6.14, 11.624, 0.457], [10.639, 1.529, 2.949], [10.174, 0.323, 9.82], [7.102, 12.845, 3.368], [2.517, 11.065, 12.937], [8.149, 3.106, 4.945], [5.278, 9.421, 10.96], [10.06, 3.6, 8.09], [1.47, 6.315, 0.101], [3.581, 0.175, 3.906], [12.005, 4.203, 11.416], [12.208, 11.626, 12.403], [1.864, 10.142, 5.211], [5.496, 5.622, 9.386], [4.524, 8.445, 1.573], [1.851, 5.975, 8.882], [12.222, 5.933, 6.342], [4.341, 7.79, 6.589], [9.825, 10.975, 2.343]], "Si": [[0.721, 7.261, 7.349], [4.546, 10.045, 13.07], [10.391, 5.788, 7.715], [1.193, 10.607, 7.335], [3.861, 5.876, 7.754], [8.267, 1.014, 10.874], [2.226, 7.942, 5.699], [11.667, 6.087, 1.853], [8.062, 4.517, 3.116], [2.085, 12.92, 8.618], [10.106, 12.133, 11.723], [6.831, 11.033, 11.462]]}}, "structure_relaxed_by_dft": {"cubic_cell_side_angstrom": 13.105, "positions_angstrom": {"Ge": [[4.455, 2.382, 2.596], [1.26, 2.378, 1.007], [5.627, 10.88, 3.902], [12.933, 4.352, 0.413], [8.163, 10.906, 5.944], [13.021, 8.114, 12.596], [3.5, 12.969, 11.608], [5.324, 3.037, 9.838], [9.114, 8.706, 2.926], [3.556, 1.707, 0.245], [7.839, 4.076, 7.155], [1.594, 1.563, 4.604], [9.827, 5.249, 11.71], [1.852, 2.81, 7.032], [4.573, 6.842, 11.518], [0.01, 0.76, 2.566], [6.878, 7.844, 1.5], [9.261, 12.758, 4.52], [8.274, 8.035, 8.639], [12.599, 7.727, 3.594], [5.7, 4.627, 0.92], [12.217, 11.411, 1.79], [5.57, 0.694, 5.567], [10.792, 3.082, 4.515]], "S": [[6.758, 6.116, 3.187], [10.26, 5.28, 3.385], [7.415, 9.276, 4.464], [2.589, 10.996, 8.969]], "Se": [[8.931, 9.999, 11.483], [13.081, 12.653, 7.501], [0.386, 9.306, 1.829], [7.969, 3.492, 1.013], [12.762, 9.053, 8.412], [4.234, 3.714, 12.052], [9.489, 9.907, 7.579], [7.742, 3.048, 10.571], [10.454, 6.961, 9.608], [3.424, 1.09, 7.797], [1.812, 6.854, 3.914], [8.796, 0.373, 12.965], [2.137, 3.454, 3.048], [6.828, 6.441, 12.532], [8.655, 6.446, 6.557], [1.287, 0.79, 10.833], [3.785, 4.23, 6.255], [6.586, 12.651, 9.976], [5.745, 11.36, 6.426], [10.738, 7.132, 0.307], [6.246, 11.49, 0.514], [10.971, 1.804, 2.398], [10.246, 0.162, 9.828], [7.023, 13.042, 3.505], [2.548, 11.283, 0.166], [8.199, 3.125, 4.698], [5.066, 9.519, 10.995], [10.146, 3.492, 7.946], [1.383, 6.183, 0.057], [3.632, 0.297, 3.893], [11.732, 3.763, 11.574], [12.153, 11.594, 12.467], [1.751, 10.209, 5.421], [5.539, 5.658, 9.348], [4.424, 8.339, 1.545], [1.918, 6.093, 9.114], [12.4, 5.846, 6.443], [4.306, 7.81, 6.702], [9.874, 11.14, 2.593]], "Si": [[0.736, 7.269, 7.518], [4.45, 10.123, 0.12], [10.505, 5.681, 7.712], [1.045, 10.642, 7.543], [3.788, 5.867, 7.803], [8.293, 0.883, 10.782], [2.189, 7.995, 5.803], [11.873, 5.939, 1.938], [8.236, 4.614, 2.927], [1.822, 12.992, 8.864], [10.072, 12.033, 11.755], [6.854, 10.944, 11.485]]}}, "run_times": ["a learned potential's quench at 0.5 K/ps in LAMMPS, 4 melts to a run, 4 runs (400 atoms): 7,308 to 13,589 s each on 4 vCPUs (AMD EPYC).", "a learned potential's quench of 6 small cells in LAMMPS (79 atoms): 522 s on 4 vCPUs (AMD EPYC).", "r²SCAN-D3 relaxation, 6 runs (79 to 81 atoms): 134 to 366 s each on 16 vCPUs (AMD EPYC, Intel Xeon).", "r²SCAN-D3 single point, 6 runs (79 to 81 atoms): 14 to 17 s each on 16 vCPUs (AMD EPYC, Intel Xeon).", "HSE06 single point, 6 runs (79 to 81 atoms): 28 to 45 s each on 16 vCPUs (AMD EPYC, Intel Xeon)."]}